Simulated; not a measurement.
{"title": "Electromigration barriers: the Si vacancy in ZrSi2", "crystal": {"formula": "ZrSi2", "structure": "C49", "space group": "Cmcm (63)", "r²SCAN conventional cell's edges in Å, and its angles": [3.688, 14.866, 3.666, 90.0, 90.0, 90.0]}, "method": "Plane-wave PAW DFT in our DFT code, in a periodic cell of 96 sites, at the perfect crystal's lattice at 0 K, with no spin–orbit coupling or zero-point energy. The learned potential PET-MAD proposed the starting structures, and gives none of the values. Structures and vibrations are r²SCAN's, without spin, with 0.25 eV of Gaussian smearing and k-points about 0.24 Å⁻¹ apart. Energies are single points on an interpolated mesh that is three times as fine, extrapolated from 0.15 eV of smearing to none, each with a search for lower electronic and magnetic states at 0.30 Å⁻¹. PBEsol and RPBE take those structures, scaled to their own volumes of the crystal. The smooth cutoff's middle is 360 eV in r²SCAN and 360 eV in the others. Each energy is corrected to zero pressure, by r²SCAN's stress and bulk modulus. The vibrations of the saddle of hop 4 were run separately, in 5 minutes on an H100, and aren't among its listed runs.", "lab_check": "This method missed its lab check. The main method differed from the measured values of 12 energies of vacancies' formation and migration by 12% on average; 5 elements' activation energies of self-diffusion by 3% on average; 5 elements' diffusion coefficients at high temperatures by a factor of 6.9 on average (all too low); 7 tracers' activation energies in compounds by 27% on average (5 too high); and 4 tracers' diffusion coefficients in compounds by a factor of 110 on average (all too low). Those are in Al, Co, Cu, Mo, MoSi2, Ni2Si, Ni3Al, NiAl, TiAl and W, and we found no firm value for Ru, Rh or Ir. Only the compounds' tracers were outside our limits. Compounds were taken as exactly stoichiometric, though a slight excess of one element can move their energies by more than these misses.", "our_tests": "In r²SCAN, in five or six crystals of high symmetry, cells of over twice the size moved 24 single defects' formation energies by 2% on average (0.13 eV at most), and 10 vacancies' barriers by 2% (0.08 eV). One of those cells' 9 searches for an interstitial missed its lowest form, by 0.2 eV. Denser k-points moved such energies by under 1% on average, and prefactors by up to threefold. A second search, on another potential, repeated 20 of 20 defects' barriers, and VASP's single points differed on 13 by under 1% on average (0.04 eV at most). A search can still miss a lower form or route. ", "about": "As this defect travels it carries 1 Si atom the other way. A migration barrier is the highest saddle of the lowest route found on which the defect advances without end, over the lowest form that has the same atoms, which needn't lie on that route. How much it carries depends on its number too, so the activation energy adds its formation energy, with atoms taken from or given to the bulk. That is an effective energy at 300 °C, with the chemical potentials that the bulk's single defects set at the exact composition. Rates are from classical harmonic transition-state theory, with the forms in equilibrium with each other, and are poor for barriers under about 0.15 eV. All methods use r²SCAN's vibrations of all the free atoms, in which any mode under 1.0 THz counts as that, but for a saddle's unstable one. Diffusion is that of a walk on the listed hops. A hop with no prefactor of its own takes that of r²SCAN's limiting one, and a form with no vibrations of its own takes the entropy of r²SCAN's lowest. The walk's count of parallel paths can be threefold off. The temperatures stand for a working chip, an accelerated test and the hottest step in making its wiring, at zero pressure. The current's force isn't calculated here. Lengths are in Å, volumes in Å³, charges in e and moments in μB. Bader charges are rough, and are left out where the program found their basins unstable.", "search": {"about": "The potential tried hops of near atoms of either element into an empty site, and of two in a chain where one alone fell back. The defect had to stay within about 5 Å across, with at most three further misplaced atoms or empty sites. It sought no saddle over 7 eV. r²SCAN screened the likely hops by single points, and refined the lowest routes by climbing-image elastic bands.", "on the potential": {"forms": 34, "elastic bands": 166}, "in r²SCAN": {"single points": 19, "relaxations": 2, "elastic bands": 4}}, "effective formation energy of its lowest form, eV": {"r²SCAN": 1.1, "PBEsol": 1.26, "RPBE": 1.02, "spread": "0.24 eV, or 21% of their mean size"}, "supercell": [[-7.3756, 0.0, 7.3328], [-7.3756, 0.0, -7.3328], [0.0, -14.8658, -7.3328]], "perfect crystal, in r²SCAN": {"Si": {"mean Bader charge": -0.72, "mean Bader volume": 18.3}, "Zr": {"mean Bader charge": 1.43, "mean Bader volume": 13.7}}, "forms, with energies over each method's lowest": [{"form": 1, "energy, eV": {"r²SCAN": 0.0, "PBEsol": 0.0, "RPBE": 0.0}, "in r²SCAN": {"parts": [{"part": "Si vacancy", "site's multiplicity and symmetry": "4, m2m", "neighbours": {"Si": "2 at 2.11", "Zr": "4 at 2.75, 2 at 3.00"}, "neighbours in the perfect cell": {"Si": "2 at 2.39", "Zr": "4 at 2.72, 2 at 2.98"}, "neighbours' mean Bader charges": {"Si": -1.08, "Zr": 1.43}}], "structure": {"elements, in order": "Si63Zr32", "positions": [[-11.0634, -7.9512, -2.5881], [-11.0636, -3.7492, -2.7416], [-3.6879, -11.1319, -8.2494], [-9.2195, -14.0979, -4.5837], [-9.2207, -0.7712, 0.9168], [-9.2188, -11.1429, -6.4096], [-9.2196, -3.7212, 2.7451], [-7.3757, -6.6423, -4.583], [-7.3886, -8.2051, -6.3991], [-7.3696, -3.7301, -6.4146], [-7.3756, -11.1305, -4.583], [-7.4198, -6.6864, -0.9168], [-7.3626, -8.2052, -2.7669], [-7.3819, -3.73, -2.7515], [-7.3782, -11.1364, -0.9167], [-7.3757, -6.6423, 2.7498], [-7.3627, -8.2051, 0.9336], [-7.382, -3.7301, 0.9182], [-7.3757, -11.1306, -11.9158], [-5.5344, -14.0954, -8.2493], [-5.5339, -0.7661, -2.7491], [-5.5227, -11.1392, -10.0806], [-5.5294, -3.7162, -0.9166], [-5.5319, -14.0978, -4.5821], [-5.5339, -0.7661, 0.9159], [-5.5227, -11.1391, -6.4181], [-5.5317, -3.7212, 2.7545], [-12.9076, -14.0999, -8.2493], [-5.5305, -0.771, 4.5829], [-5.5322, -11.1429, -2.7563], [-12.8824, -3.7558, -0.9165], [-3.6878, -6.7058, -4.5903], [-3.6878, -7.9516, -6.5777], [-11.0636, -3.7494, 0.9082], [-3.6878, -11.1356, -4.5919], [-3.6879, -6.6807, -0.9166], [-3.6878, -8.2035, -2.742], [-3.688, -3.7236, -2.7511], [-11.0635, -11.1389, -8.2493], [-11.0635, -6.7056, -4.5757], [-11.0635, -8.2036, -6.4238], [-3.6881, -3.7237, 0.9178], [-11.0635, -11.1356, -4.5741], [-1.8414, -14.0954, -8.2494], [-9.2174, -0.7663, 4.5837], [-9.2284, -11.1392, -2.7478], [-1.8464, -3.7162, -0.9166], [-9.2194, -14.0981, -11.9149], [-1.8419, -0.7663, 0.9158], [-1.8527, -11.1391, -6.4181], [-9.2197, -3.7211, -4.5783], [-9.2193, -14.1001, -8.2493], [-9.2208, -0.7713, -2.7499], [-9.2188, -11.143, -10.089], [-9.2445, -3.7556, -0.9165], [-7.3315, -6.6863, -8.2494], [-7.3887, -8.2051, -10.0996], [-7.3696, -3.7301, 4.5813], [-7.3731, -11.1365, -8.2494], [-5.532, -14.0978, -11.9166], [-12.9061, -0.7711, 0.9167], [-12.9079, -11.143, -6.4096], [-5.5318, -3.7213, -4.5877], [-3.6879, -13.2925, -10.0828], [-11.0635, -1.5805, -0.9165], [-9.2044, -5.8698, 0.9428], [-9.2395, -8.9898, -4.56], [-7.3764, -13.2847, -6.4146], [-7.3756, -1.5754, -4.5831], [-7.3748, -13.2847, -2.7512], [-7.3776, -1.5814, -0.9166], [-7.3749, -13.2847, -13.7475], [-7.3756, -1.5755, 2.7498], [-5.5335, -5.8628, -2.7521], [-5.5568, -9.0053, -8.2495], [-5.5336, -5.8629, 0.9187], [-5.5117, -8.9897, -4.6059], [-12.9224, -5.8698, -2.7762], [-5.5341, -9.0012, -0.9165], [-3.6878, -13.2925, -6.4159], [-11.0635, -1.573, 2.752], [-11.0633, -13.2858, -10.0807], [-3.6879, -1.5749, -0.9167], [-11.0634, -13.2858, -6.4178], [-3.6879, -1.573, 2.7476], [-1.8422, -5.8629, -2.7519], [-9.1945, -9.0054, -0.9168], [-9.218, -5.8629, -6.414], [-1.8639, -8.9897, -4.606], [-9.2044, -5.8695, -2.7761], [-9.2171, -9.0011, -8.2492], [-7.3765, -13.2847, -10.0839], [-7.3736, -1.5815, 6.4162], [-5.5469, -5.8698, -6.39], [-12.8875, -8.9898, -4.5601]]}}}, {"form": 2, "energy, eV": {"r²SCAN": 0.51, "PBEsol": 0.47, "RPBE": 0.45}, "in r²SCAN": {"parts": [{"part": "Si vacancy", "site's multiplicity and symmetry": "4, m2m"}]}}], "hops, with energies likewise": [{"hop": 1, "from form": 1, "to form": 1, "moves": ["Si goes 1.83 Å, from Si's site to Si's site"], "saddle, eV": {"r²SCAN": 0.37, "PBEsol": 0.36, "RPBE": 0.34}, "r²SCAN Vineyard prefactor from form 1, THz": 3.9}, {"hop": 2, "from form": 2, "to form": 2, "moves": ["Si goes 2.61 Å along about ⟨101⟩, from Si's site to Si's site"], "saddle, eV": {"r²SCAN": 1.37, "PBEsol": 1.2, "RPBE": 1.18}, "r²SCAN Vineyard prefactor from form 1, THz": 34.0}, {"hop": 3, "from form": 1, "to form": 2, "moves": ["Si goes 3.34 Å along about ⟨2-10⟩, from Si's site to Si's site"], "saddle, eV": {"r²SCAN": 1.6, "PBEsol": 1.62, "RPBE": 1.5}, "r²SCAN Vineyard prefactor from form 1, THz": 8.4}, {"hop": 4, "from form": 1, "to form": 2, "moves": ["Si goes 3.37 Å along about ⟨01-2⟩, from Si's site to Si's site"], "saddle, eV": {"r²SCAN": 1.7, "PBEsol": 1.7, "RPBE": 1.58}, "r²SCAN Vineyard prefactor from form 1, THz": 12.0}], "directions": {"along a": {"the hops in one period of r²SCAN's route, each in some orientation and sense": [2, 2], "limiting hop": {"r²SCAN": 2, "PBEsol": 2, "RPBE": 2}, "migration barrier, eV": {"r²SCAN": 1.37, "PBEsol": 1.2, "RPBE": 1.18, "spread": "0.19 eV, or 15% of their mean size"}, "form 1 isn't on this route, whose barrier from its own lowest form is, in eV": {"r²SCAN": 0.87, "PBEsol": 0.73, "RPBE": 0.73}, "activation energy, with its formation, eV": {"r²SCAN": 2.47, "PBEsol": 2.46, "RPBE": 2.2, "spread": "0.27 eV, or 11% of their mean size"}, "r²SCAN migration volume": 3.5, "rates": {"r²SCAN unstable mode, i THz": 4.3, "r²SCAN Vineyard prefactor from form 1, in the fixed cell, THz": 34.0, "prefactor with thermal expansion, as used, THz": 92.0, "log10 of the passages over one such saddle each way, per second, over the number of defects in the lowest form": {"100 °C": {"r²SCAN": -4.6, "PBEsol": -2.3, "RPBE": -2.0, "spread": 2.6}, "300 °C": {"r²SCAN": 1.9, "PBEsol": 3.4, "RPBE": 3.6, "spread": 1.7}, "400 °C": {"r²SCAN": 3.7, "PBEsol": 5.0, "RPBE": 5.1, "spread": 1.4}}}, "log10 of the defect's own diffusion coefficient at 300 °C, in cm²/s": {"r²SCAN": -13.3, "PBEsol": -11.8, "RPBE": -11.6}, "limiting saddle, in r²SCAN": {"moving atoms": [{"element": "Si", "off the straight line": 0.0, "neighbours": {"Zr": "2 at 2.62", "Si": "4 at 2.89, 2 at 3.13"}, "Bader charge": -0.45, "Bader volume": 21.7}], "structure": {"elements, in order": "Si63Zr32", "positions": [[-11.059, -6.6304, -0.9142], [-11.0597, -8.1701, -2.7538], [-3.687, -11.1458, -8.2515], [-9.2069, -14.1192, -4.5891], [-9.2129, -0.7847, 0.9077], [-9.223, -11.1556, -6.4169], [-9.1869, -3.7196, 2.7593], [-7.3855, -6.6584, -4.5763], [-7.3851, -8.215, -6.4014], [-7.3843, -3.7203, -6.4227], [-7.3789, -11.1454, -4.5835], [-7.3822, -6.6481, -0.9077], [-7.3882, -8.1795, -2.7437], [-7.4082, -3.7132, -2.7593], [-7.3721, -11.1431, -0.916], [-7.3657, -6.6232, 2.7568], [-7.3724, -8.1791, 0.9289], [-7.4185, -3.719, 0.8817], [-7.3724, -11.1462, -11.9167], [-5.5283, -14.1128, -8.2487], [-5.5206, -0.7697, -2.7591], [-5.5302, -11.1509, -10.0841], [-5.5171, -3.6988, -0.8866], [-5.5354, -14.1286, -4.579], [-5.5361, -0.8025, 0.9142], [-5.5325, -11.1529, -6.414], [-4.6096, -3.7166, 3.6663], [-12.901, -14.1293, -8.2722], [-5.4997, -0.8553, 4.5608], [-5.5317, -11.1477, -2.7469], [-12.8987, -3.7288, -0.9249], [-3.6989, -6.6632, -4.5737], [-3.6912, -8.1859, -6.4168], [-11.078, -3.7341, 0.8866], [-3.6893, -11.1478, -4.5815], [-3.6985, -6.6567, -0.9084], [-3.6939, -8.1939, -2.7431], [-3.691, -3.7217, -2.7509], [-11.0642, -11.1483, -8.2514], [-11.0953, -6.5777, -4.5608], [-11.0697, -8.1695, -6.3934], [-3.6964, -3.7041, 0.9248], [-11.0634, -11.151, -4.586], [-1.8344, -14.0837, -8.2642], [-9.2096, -0.7745, 4.5763], [-9.2162, -11.1533, -2.7493], [-1.8351, -3.7126, -0.9101], [-9.2075, -14.1019, -11.9109], [-1.8058, -0.7415, 0.8885], [-1.8423, -11.1519, -6.4151], [-9.2322, -3.6931, -4.5586], [-9.2228, -14.1195, -8.2617], [-9.2293, -0.8097, -2.7568], [-9.2228, -11.1525, -10.0817], [-9.1766, -3.7139, -0.8817], [-7.4137, -6.6914, -8.2212], [-7.3876, -8.1967, -10.0874], [-7.363, -3.7398, 4.5586], [-7.3771, -11.1468, -8.2506], [-5.5256, -14.1048, -11.9224], [-12.8966, -0.7762, 0.9083], [-12.9065, -11.1504, -6.4142], [-5.5286, -3.7112, -4.5819], [-3.683, -13.2913, -10.0876], [-11.0617, -1.5756, -0.9042], [-9.2311, -5.8731, 0.9341], [-9.2218, -9.0129, -4.5805], [-7.3736, -13.2965, -6.4228], [-7.367, -1.5653, -4.5895], [-7.3733, -13.2858, -2.7523], [-7.364, -1.5598, -0.9341], [-7.3617, -13.2896, -13.758], [-7.3949, -1.5738, 2.7498], [-5.5405, -5.848, -2.7403], [-5.5315, -9.0022, -8.246], [-5.5333, -5.8573, 0.9043], [-5.5365, -9.0074, -4.578], [-12.9614, -5.9427, -2.6885], [-5.5341, -8.9997, -0.9093], [-3.688, -13.2965, -6.4196], [-11.0546, -1.5849, 2.7404], [-11.0636, -13.2952, -10.0872], [-3.6772, -1.5654, -0.9212], [-11.0611, -13.299, -6.4235], [-3.6337, -1.4902, 2.6885], [-1.8525, -5.8676, -2.7433], [-9.2215, -9.0022, -0.91], [-9.226, -5.8629, -6.4077], [-1.8521, -9.0112, -4.5828], [-9.2002, -5.8591, -2.7498], [-9.2334, -9.0091, -8.2404], [-7.3674, -13.2875, -10.0828], [-7.3691, -1.57, 6.4077], [-5.5422, -5.8675, -6.4115], [-12.9071, -9.0035, -4.5784]]}}}, "along b": {"the hops in one period of r²SCAN's route, each in some orientation and sense": [3, 2, 3, 1], "limiting hop": {"r²SCAN": 3, "PBEsol": 3, "RPBE": 3}, "migration barrier, eV": {"r²SCAN": 1.6, "PBEsol": 1.62, "RPBE": 1.5, "spread": "0.12 eV, or 8% of their mean size"}, "activation energy, with its formation, eV": {"r²SCAN": 2.7, "PBEsol": 2.88, "RPBE": 2.52, "spread": "0.36 eV, or 13% of their mean size"}, "r²SCAN migration volume": 4.7, "rates": {"r²SCAN unstable mode, i THz": 4.6, "r²SCAN Vineyard prefactor from form 1, in the fixed cell, THz": 8.4, "prefactor with thermal expansion, as used, THz": 33.0, "log10 of the passages over one such saddle each way, per second, over the number of defects in the lowest form": {"100 °C": {"r²SCAN": -8.1, "PBEsol": -8.4, "RPBE": -6.7, "spread": 1.7}, "300 °C": {"r²SCAN": -0.6, "PBEsol": -0.7, "RPBE": 0.3, "spread": 1.0}, "400 °C": {"r²SCAN": 1.5, "PBEsol": 1.4, "RPBE": 2.3, "spread": 0.9}}}, "log10 of the defect's own diffusion coefficient at 300 °C, in cm²/s": {"r²SCAN": -15.1, "PBEsol": -15.2, "RPBE": -14.1}, "limiting saddle, in r²SCAN": {"moving atoms": [{"element": "Si", "off the straight line": 0.62, "neighbours": {"Si": "2 at 2.30, 1 at 2.65", "Zr": "2 at 2.67, 1 at 2.91"}, "Bader charge": -0.67, "Bader volume": 20.4}], "structure": {"elements, in order": "Si63Zr32", "positions": [[-11.075, -7.9758, -2.598], [-11.0219, -3.6815, -2.9718], [-3.6984, -11.1435, -8.2493], [-9.2265, -14.0882, -4.5803], [-9.2277, -0.7635, 0.9244], [-9.2285, -11.1518, -6.4109], [-9.1504, -3.7299, 2.8154], [-7.4026, -6.6543, -4.5688], [-7.3929, -8.205, -6.4014], [-7.3547, -3.7296, -6.4472], [-7.3847, -11.1402, -4.582], [-7.437, -6.6894, -0.9166], [-7.3835, -8.2169, -2.7631], [-7.3897, -3.7378, -2.7458], [-7.3891, -11.1443, -0.9166], [-7.4025, -6.6544, 2.7356], [-7.3835, -8.2169, 0.9299], [-7.3897, -3.7378, 0.9126], [-7.3846, -11.1402, -11.9167], [-5.5438, -14.0936, -8.2494], [-5.5452, -0.7632, -2.7422], [-5.5341, -11.1472, -10.0828], [-5.5358, -3.7189, -0.9166], [-5.5399, -14.1188, -4.5716], [-5.5452, -0.7632, 0.909], [-5.5342, -11.1472, -6.416], [-5.5536, -3.7216, 2.7369], [-12.9097, -14.1351, -8.2494], [-5.5326, -0.8354, 4.5997], [-5.542, -11.1502, -2.754], [-11.7115, -4.4444, -0.9167], [-3.6934, -6.721, -4.5806], [-3.6994, -7.9758, -6.568], [-11.0218, -3.6815, 1.1385], [-3.6977, -11.1428, -4.5914], [-3.6997, -6.6833, -0.9166], [-3.6978, -8.2138, -2.7375], [-3.6996, -3.7319, -2.7358], [-11.0745, -11.1473, -8.2493], [-11.069, -6.721, -4.5853], [-11.0734, -8.2138, -6.4285], [-3.6996, -3.7319, 0.9026], [-11.0733, -11.1428, -4.5747], [-1.8427, -14.1073, -8.2494], [-9.2195, -0.7632, 4.5837], [-9.2349, -11.1493, -2.7489], [-1.8245, -3.7174, -0.9166], [-9.2265, -14.0882, -11.9184], [-1.8439, -0.7632, 0.9159], [-1.8593, -11.1493, -6.417], [-9.1504, -3.7299, -4.6486], [-9.2329, -14.1171, -8.2494], [-9.2277, -0.7635, -2.7576], [-9.2286, -11.1518, -10.0878], [-9.1548, -3.7364, -0.9165], [-7.326, -6.6704, -8.2494], [-7.3929, -8.2051, -10.0974], [-7.3547, -3.7296, 4.6139], [-7.3823, -11.145, -8.2494], [-5.5399, -14.1188, -11.9271], [-12.9083, -0.8355, 0.8999], [-12.9177, -11.1502, -6.412], [-5.5536, -3.7216, -4.5702], [-3.6978, -13.2972, -10.0835], [-11.0215, -1.6205, -0.9166], [-9.2384, -5.8597, 0.9308], [-9.2498, -8.9998, -4.5625], [-7.384, -13.2906, -6.4107], [-7.3836, -1.5737, -4.572], [-7.3754, -13.2958, -2.7499], [-7.382, -1.5767, -0.9166], [-7.3754, -13.2958, -13.7489], [-7.3836, -1.5737, 2.7388], [-5.5485, -5.8727, -2.7427], [-5.5688, -9.0178, -8.2494], [-5.5485, -5.8727, 0.9095], [-5.5246, -8.9958, -4.6001], [-12.9231, -5.8962, -2.8081], [-5.5492, -9.0102, -0.9166], [-3.6978, -13.2972, -6.4152], [-11.0694, -1.552, 2.7831], [-11.0736, -13.297, -10.0804], [-3.6924, -1.581, -0.9166], [-11.0736, -13.297, -6.4184], [-3.6938, -1.552, 2.7165], [-1.8517, -5.8746, -2.7428], [-9.2072, -9.0156, -0.9166], [-9.2273, -5.8746, -6.4232], [-1.8742, -8.9999, -4.6035], [-9.2385, -5.8597, -2.764], [-9.2245, -9.0101, -8.2494], [-7.384, -13.2906, -10.088], [-7.4237, -1.5603, 6.4162], [-5.5475, -5.8962, -6.358], [-12.9002, -8.9958, -4.5659]]}}}, "along c": {"the hops in one period of r²SCAN's route, each in some orientation and sense": [1, 1], "limiting hop": {"r²SCAN": 1, "PBEsol": 1, "RPBE": 1}, "migration barrier, eV": {"r²SCAN": 0.37, "PBEsol": 0.36, "RPBE": 0.34, "spread": "0.03 eV, or 10% of their mean size"}, "activation energy, with its formation, eV": {"r²SCAN": 1.47, "PBEsol": 1.62, "RPBE": 1.35, "spread": "0.26 eV, or 18% of their mean size"}, "r²SCAN migration volume": 0.7, "rates": {"r²SCAN unstable mode, i THz": 4.0, "r²SCAN Vineyard prefactor from form 1, in the fixed cell, THz": 3.9, "prefactor with thermal expansion, as used, THz": 4.8, "log10 of the passages over one such saddle each way, per second, over the number of defects in the lowest form": {"100 °C": {"r²SCAN": 7.7, "PBEsol": 7.9, "RPBE": 8.1, "spread": 0.4}, "300 °C": {"r²SCAN": 9.4, "PBEsol": 9.5, "RPBE": 9.7, "spread": 0.3}, "400 °C": {"r²SCAN": 9.9, "PBEsol": 10.0, "RPBE": 10.2, "spread": 0.3}}}, "log10 of the defect's own diffusion coefficient at 300 °C, in cm²/s": {"r²SCAN": -6.1, "PBEsol": -5.9, "RPBE": -5.7}, "limiting saddle, in r²SCAN": {"moving atoms": [{"element": "Si", "off the straight line": 0.0, "neighbours": {"Zr": "4 at 2.65", "Si": "2 at 2.68"}, "Bader charge": -0.92, "Bader volume": 22.2}], "structure": {"elements, in order": "Si63Zr32", "positions": [[-11.0634, -7.4328, -1.8331], [-11.0634, -3.7296, -2.756], [-3.6878, -11.1362, -8.2431], [-9.2223, -14.097, -4.5816], [-9.2223, -0.7689, 0.9152], [-9.2216, -11.1417, -6.3963], [-9.2217, -3.7241, 2.7299], [-7.3545, -6.6483, -4.6003], [-7.3967, -8.2176, -6.3989], [-7.3719, -3.7333, -6.4185], [-7.3793, -11.1325, -4.5806], [-7.3688, -6.6774, -0.9073], [-7.3688, -8.1884, -2.7592], [-7.3634, -3.7156, -2.7514], [-7.3635, -11.1502, -0.9151], [-7.3968, -6.6483, 2.7325], [-7.3545, -8.2175, 0.9338], [-7.3792, -3.7333, 0.9143], [-7.3719, -11.1325, -11.9134], [-5.5342, -14.0942, -8.2482], [-5.5309, -0.7659, -2.7494], [-5.5141, -11.1262, -10.0727], [-5.528, -3.7207, -0.9147], [-5.5346, -14.0989, -4.5811], [-5.5345, -0.7669, 0.9147], [-5.5298, -11.1561, -6.4115], [-5.5297, -3.7096, 2.7451], [-12.9065, -14.0999, -8.2497], [-5.5343, -0.7716, 4.5818], [-5.528, -11.145, -2.7517], [-12.8898, -3.7397, -0.9265], [-3.6878, -6.6928, -4.6107], [-3.6878, -8.0277, -6.5561], [-11.0634, -3.7456, 0.8941], [-3.6878, -11.1428, -4.5896], [-3.6878, -6.675, -0.9147], [-3.6878, -8.1907, -2.7518], [-3.6878, -3.7229, -2.7565], [-11.0634, -11.1428, -8.2426], [-11.0634, -6.8381, -4.443], [-11.0634, -8.1729, -6.3886], [-3.6878, -3.723, 0.9232], [-11.0634, -11.1202, -4.5605], [-1.8414, -14.0942, -8.2482], [-9.2203, -0.766, 4.5833], [-9.2371, -11.1262, -2.7399], [-1.8475, -3.7207, -0.9146], [-9.2167, -14.0989, -11.9139], [-1.8411, -0.7669, 0.9147], [-1.8458, -11.1561, -6.4115], [-9.2214, -3.7097, -4.5877], [-9.2203, -14.0999, -8.2497], [-9.2169, -0.7717, -2.7509], [-9.2232, -11.1451, -10.0846], [-9.2369, -3.7397, -0.9265], [-7.3824, -6.6774, -8.24], [-7.3825, -8.1884, -10.092], [-7.3878, -3.7156, 4.5815], [-7.3878, -11.1502, -8.2479], [-5.529, -14.0969, -11.9144], [-12.9046, -0.7688, 0.9152], [-12.9052, -11.1417, -6.3964], [-5.5294, -3.7241, -4.6028], [-3.6878, -13.292, -10.0779], [-11.0634, -1.5739, -0.9212], [-9.2136, -5.8771, 0.8978], [-9.2135, -8.9887, -4.5643], [-7.3803, -13.292, -6.4114], [-7.3709, -1.5738, -4.5878], [-7.3745, -13.2868, -2.7492], [-7.3744, -1.579, -0.9172], [-7.3709, -13.292, -13.7442], [-7.3803, -1.5738, 2.745], [-5.5219, -5.8622, -2.7587], [-5.5853, -9.0196, -8.2224], [-5.512, -5.8687, 0.9401], [-5.512, -8.9971, -4.6066], [-12.9609, -5.8462, -2.7769], [-5.5219, -9.0036, -0.9078], [-3.6878, -13.2992, -6.4124], [-11.0634, -1.577, 2.7462], [-11.0634, -13.2887, -10.0806], [-3.6878, -1.5772, -0.9186], [-11.0634, -13.2888, -6.4126], [-3.6878, -1.5667, 2.746], [-1.8537, -5.8622, -2.7586], [-9.1659, -9.0196, -0.8896], [-9.2392, -5.8687, -6.3926], [-1.8636, -8.9971, -4.6066], [-9.1659, -5.8462, -2.7769], [-9.2293, -9.0036, -8.2406], [-7.3767, -13.2868, -10.0819], [-7.3767, -1.579, 6.4155], [-5.5377, -5.8771, -6.4349], [-12.9133, -8.9887, -4.5643]]}}}}, "for reference, copper's vacancy, calculated alike": {"migration barrier, eV": {"r²SCAN": 0.81, "PBEsol": 0.82, "RPBE": 0.69}, "activation energy, with its formation, eV": {"r²SCAN": 1.96, "PBEsol": 2.07, "RPBE": 1.68}}, "run_times": ["r²SCAN relaxation of the crystal, and its stresses in each functional, in our DFT code (6 atoms): 92 s on 16 vCPUs (AMD EPYC).", "r²SCAN relaxation in our DFT code (96 atoms): 10 s on 16 vCPUs (AMD EPYC).", "r²SCAN single point, with a search for lower electronic states, in our DFT code, 7 runs (95 to 96 atoms): 16 to 27 s each on one H200.", "PBEsol single point, with a search for lower electronic states, in our DFT code, 7 runs (95 to 96 atoms): 13 to 18 s each on one H200.", "RPBE single point, with a search for lower electronic states, in our DFT code, 7 runs (95 to 96 atoms): 13 to 22 s each on one H200.", "r²SCAN vibrations in our DFT code, 5 runs (95 to 96 atoms): 11 to 180 s each on one H200.", "search for forms and paths on a learned potential (95 atoms): 1,961 s on 16 vCPUs (AMD EPYC).", "r²SCAN single points on proposed structures in our DFT code, 4 runs (95 atoms): 28 to 126 s each on 16 vCPUs (AMD EPYC).", "r²SCAN relaxation in our DFT code, 2 runs (95 atoms): 8 to 9 s each on one H200.", "r²SCAN climbing-image elastic band in our DFT code, 3 runs (95 atoms): 146 to 265 s each on 16 vCPUs (AMD EPYC).", "r²SCAN climbing-image elastic band in our DFT code (95 atoms): 27 s on one H200.", "r²SCAN vibrations in our DFT code (95 atoms): 114 s on one H100."]}